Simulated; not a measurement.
{"material": "P3₁21 Se(10-10) on I-42d MgGeP₂(110)", "family": "junctions of semiconductors and insulators", "design": {"substrate": "MgGeP2", "film": "Se", "fit": 1}, "method": "One abrupt interface between two stoichiometric slabs in vacuum, at 0 K, with the film strained to the substrate. Indices are on the axes of each space group's standard setting. Each crystal was relaxed beforehand in r²SCAN+rVV10 in VASP. The learned potential PET-MAD ranked its faces and endings, and with D3 chose the arrangement, and but for magnetic metals and some other magnets set the film's thinning and inner displacements and each slab's far face, which DFT holds as they are. r²SCAN+rVV10 in our DFT code (PAW, 480 eV, dipole correction) relaxed up to 6 Å on each side of the interface, and the same atoms of each slab alone, for up to three pairs of endings. The values are those of the pair with the highest work of separation less the cost of its two cuts, which is the potential's less what the bare slabs gain in DFT. Band edges are those of the unstrained bulk crystals in HSE06, plus any spin–orbit shift from r²SCAN in VASP, lined up by the atoms' potentials in each slab's middle, and followed to the interface along any field there.", "check_against_measurements": {"summary": "The valence offsets were compared with published measurements on 103 pairs, whatever face was measured, and the conduction offsets on 40, many of them derived from measured gaps. They were 0.91 and 0.93 eV off (root mean square). Half of the valence offsets were within 0.38 eV, but 19 missed by over 1 eV, and the worst by 3.9 eV. Sorted afterwards, those with a face that is said to be made neutral by a partly filled plane, or with a warning of a field, did no better than predicting no change, and those with a gap of over 6 eV were about 1.2 eV off. The work and the dipole are unchecked. About a fifth of the library was added after this comparison: most of its magnets, ordered alloys and semimetals, every crystal of over 24 atoms, and those with Pr, Nd or a noble gas.", "properties": {"valence offset": {"bar": "missed, with a mean error in a change of 0.92 eV, against a bar of 0.35 and 1.76 for predicting no change", "least_change_taken_as_resolved": "0.95 eV"}, "conduction offset": {"bar": "missed, with a mean error in a change of 0.70 eV, against a bar of 0.35 and 1.42 for predicting no change", "least_change_taken_as_resolved": "0.95 eV"}}}, "known_limit": "Our DFT code often warns that a k-mesh, which is shifted off Γ, lacks the crystal's symmetry. For 107 bulk crystals with that warning, the HSE06 gaps were within 0.1 eV of VASP's. Its effect on the slabs is untested.", "warnings": ["Nothing tests how far the two crystals would react in time, or whether this interface could be grown. Other faces, endings or oxygen contents can give very different values."], "caution": "Some of these results are doubtful; see the notes after them.", "substrate": {"formula": "MgGeP2", "space_group": "I-42d", "lattice_lengths_A": [5.746, 5.746, 10.588], "face": "(110)", "cells_in_the_ending": 1, "outer_planes_before_relaxing": "MgGeP₂, MgGeP₂ at 2.2 Å", "on_the_relaxed_bare_face": "each element's outermost atom lies at a depth of 0.0 Å for P, 0.7 Å for Mg and 0.8 Å for Ge", "hse06_gap_eV": 2.09, "r2scan_rvv10_gap_without_spin_orbit_coupling_eV": 1.67, "spin_orbit_coupling_included": true, "bare_ionisation_energy_eV": 5.79, "bare_electron_affinity_eV": 3.7}, "film": {"formula": "Se", "space_group": "P3_121", "lattice_lengths_A": [4.312, 4.312, 5.031], "face": "(10-10)", "cells_in_the_ending": 1, "outer_planes_before_relaxing": "Se, Se at 0.9 Å, Se at 1.7 Å", "note": "The lattice lengths are the unstrained crystal's, and the bare levels the strained film's.", "hse06_gap_eV": 1.57, "r2scan_rvv10_gap_without_spin_orbit_coupling_eV": 1.09, "spin_orbit_coupling_included": true, "bare_ionisation_energy_eV": 5.46, "bare_electron_affinity_eV": 3.88}, "fit": "6 cells of Se(10-10) on 3 of MgGeP₂(110), with [1-21-6] along [001], in 129.1 Å² and 216 atoms; the film is strained by +2.9% and −3.7% in the plane and +1.2% along its normal", "values": {"valence_offset_eV": 0.46, "conduction_offset_eV": -0.05, "work_of_separation_J_per_m2": 0.48, "shortest_distance_across_A": 2.22, "interface_dipole_eV": 0.13, "alignment": "between types I and II, as the two conduction edges are nearly level"}, "standard_errors": {}, "definitions": {"valence_offset_eV": "The film's valence edge less the substrate's.", "conduction_offset_eV": "The film's conduction edge less the substrate's.", "work_of_separation_J_per_m2": "The energy to part the interface into two relaxed slabs, with the film still strained.", "shortest_distance_across_A": "The shortest distance between an atom of the substrate and one of the film.", "interface_dipole_eV": "How far joining raises the film's levels against the substrate's, from where a common vacuum level puts them."}, "search": ["the learned potential PET-MAD, with D3's dispersion, relaxed 32 placings, and has a work of separation of 0.59 J/m² for this one", "MgGeP₂ ends, before relaxing and in one cell of its face, in MgGeP₂, MgGeP₂ at 2.2 Å", "Se ends, before relaxing and in one cell of its face, in Se, Se at 0.9 Å, Se at 1.7 Å", "Se is chiral, and the search may have laid it in either hand"], "other_endings": [], "bonding": "shortest distance across 2.22 Å (Se–P, the film's atom first); contacts within 1.17 times their covalent radii and 0.7 Å of both atoms' shortest: Se–P 3.1 per nm² at 2.22–2.27 Å, Se–Ge 1.5 per nm² at 2.43–2.50 Å, Se–Mg 3.9 per nm² at 2.57–3.05 Å", "structure": {"cell_A": [[-8.399, 6.446, 0.0], [-3.221, -12.892, 0.0], [0.0, 0.0, 53.76]], "symbols": "P Mg Ge P P Mg Ge P P Mg Ge P P Mg Ge P P Mg Ge P P Mg Ge P P Mg Ge P P Mg Ge P P Mg Ge P P Mg Ge P P Mg Ge P P Mg Ge P P Mg Ge P P Mg Ge P P Mg Ge P P Mg Ge P P Mg Ge P P Mg Ge P P Mg Ge P P Mg Ge P P Mg Ge P P Mg Ge P P Mg Ge P P Mg Ge P P Mg Ge P P Mg Ge P P Mg Ge P Se Se Se Se Se Se Se Se Se Se Se Se Se Se Se Se Se Se Se Se Se Se Se Se Se Se Se Se Se Se Se Se Se Se Se Se Se Se Se Se Se Se Se Se Se Se Se Se Se Se Se Se Se Se Se Se Se Se Se Se Se Se Se Se Se Se Se Se Se Se Se Se Se Se Se Se Se Se Se Se Se Se Se Se Se Se Se Se Se Se Se Se Se Se Se Se Se Se Se Se Se Se Se Se Se Se Se Se", "substrate_atoms": 108, "positions_from_the_learned_potential_A": [[-8.51, 3.84, 6.68], [-6.43, -0.22, 7.36], [-2.0, -3.36, 7.48], [-2.38, -5.6, 7.05], [-3.46, -2.34, 8.94], [-5.82, -3.22, 8.99], [-3.31, -0.02, 9.07], [-7.78, 0.72, 9.25], [-2.71, -5.75, 11.0], [-2.48, -3.23, 11.14], [-6.65, -0.0, 11.15], [-8.49, 4.12, 11.22], [-7.65, 0.9, 13.04], [-3.34, -0.0, 13.17], [-5.81, -3.22, 13.17], [-3.6, -2.51, 13.29], [-8.66, 3.93, 15.07], [-6.67, -0.0, 15.2], [-2.47, -3.22, 15.2], [-2.59, -5.54, 15.32], [-3.45, -2.32, 17.11], [-5.81, -3.22, 17.23], [-3.34, -0.0, 17.23], [-7.8, 0.71, 17.35], [-2.77, -5.73, 19.11], [-2.51, -3.23, 19.29], [-6.66, 0.01, 19.28], [-8.54, 4.1, 19.37], [-7.53, 0.89, 21.27], [-3.26, -0.1, 21.18], [-5.86, -3.18, 21.39], [-3.61, -2.6, 21.51], [-8.71, 3.93, 23.19], [-5.09, -6.65, 23.31], [-2.47, -3.52, 23.32], [-2.69, -5.83, 23.19], [-5.06, -9.05, 6.68], [-8.16, 6.23, 7.36], [-6.95, -9.81, 7.48], [-4.1, 0.84, 7.05], [-8.4, -8.79, 8.94], [-7.55, 3.23, 8.99], [-8.26, -6.46, 9.07], [-1.1, 0.72, 9.25], [-4.43, 0.7, 11.0], [-4.21, 3.22, 11.14], [-11.6, -6.45, 11.15], [-5.04, -8.78, 11.22], [-4.2, -11.99, 13.04], [-8.28, -6.45, 13.17], [-7.54, 3.22, 13.17], [-5.32, 3.93, 13.29], [-5.21, -8.96, 15.07], [-8.4, 6.45, 15.2], [-4.2, 3.22, 15.2], [-4.31, 0.9, 15.32], [-8.4, -8.77, 17.11], [-7.54, 3.22, 17.23], [-8.28, -6.45, 17.23], [-1.12, 0.71, 17.35], [-4.45, 0.73, 19.13], [-7.49, -9.61, 19.34], [-8.4, 6.42, 19.26], [-5.11, -8.76, 19.35], [-4.13, -12.04, 21.19], [-8.36, -6.41, 21.43], [-7.54, 3.23, 21.28], [-5.35, 4.0, 21.56], [-5.02, -9.2, 23.28], [-6.8, 0.23, 23.75], [-4.05, 3.04, 23.26], [-4.32, 0.76, 23.23], [-6.78, -2.61, 6.68], [-4.71, -6.67, 7.36], [-8.68, -3.36, 7.48], [-9.05, -5.6, 7.05], [-10.13, -2.34, 8.94], [-4.1, -9.66, 8.99], [-9.98, -0.02, 9.07], [-6.05, -5.73, 9.25], [-9.38, -5.75, 11.0], [-9.15, -3.23, 11.14], [-4.92, -6.45, 11.15], [-6.77, -2.33, 11.22], [-5.92, -5.54, 13.04], [-10.01, -0.0, 13.17], [-4.08, -9.67, 13.17], [-10.27, -2.51, 13.29], [-6.93, -2.51, 15.07], [-4.95, -6.45, 15.2], [-9.15, -3.22, 15.2], [-9.26, -5.54, 15.32], [-10.12, -2.32, 17.11], [-4.08, -9.67, 17.23], [-10.01, -0.0, 17.23], [-6.07, -5.74, 17.35], [-9.4, -5.79, 19.16], [-9.06, -3.28, 19.17], [-5.0, -6.43, 19.3], [-6.74, -2.31, 19.41], [-6.0, -5.53, 21.21], [-9.87, -0.02, 21.11], [-4.13, -9.71, 21.23], [-10.31, -2.49, 21.22], [-6.96, -2.51, 23.38], [-0.45, 0.3, 23.72], [-9.04, -3.28, 22.89], [-9.54, -5.4, 23.55], [-8.8, -6.52, 47.08], [-6.87, -5.49, 46.26], [-5.65, -7.3, 45.35], [-8.22, -4.49, 43.14], [-7.37, -7.74, 42.29], [-5.06, -5.24, 41.4], [-8.75, -6.65, 39.37], [-6.83, -5.59, 38.51], [-5.59, -7.39, 37.62], [-8.22, -4.5, 35.59], [-7.37, -7.74, 34.73], [-5.06, -5.24, 33.84], [-8.75, -6.65, 31.81], [-6.83, -5.57, 30.98], [-5.57, -7.33, 30.08], [-7.41, -3.83, 28.48], [-7.14, -9.37, 25.7], [-6.07, -5.38, 25.29], [-2.99, -3.3, 47.08], [-1.06, -2.27, 46.26], [-8.24, 2.37, 45.35], [-2.41, -1.27, 43.14], [-1.56, -4.51, 42.29], [-7.65, 4.43, 41.4], [-2.94, -3.43, 39.37], [-1.02, -2.36, 38.51], [-8.18, 2.28, 37.62], [-2.41, -1.28, 35.59], [-1.56, -4.51, 34.73], [-7.65, 4.43, 33.84], [-2.94, -3.43, 31.81], [-1.07, -2.37, 30.84], [-8.17, 2.27, 30.07], [-1.93, -2.98, 27.04], [-2.71, -6.47, 26.82], [-7.55, 2.69, 24.63], [-6.66, 2.07, 47.08], [-4.73, 3.1, 46.26], [-3.5, 1.29, 45.35], [-6.07, 4.1, 43.14], [-5.22, 0.86, 42.29], [-6.13, -9.54, 41.4], [-6.61, 1.94, 39.37], [-4.68, 3.01, 38.51], [-3.45, 1.2, 37.62], [-6.07, 4.09, 35.59], [-5.22, 0.86, 34.73], [-6.13, -9.54, 33.84], [-6.61, 1.94, 31.81], [-4.71, 3.06, 30.92], [-3.42, 1.3, 30.06], [-5.47, 2.51, 27.05], [-5.54, 0.13, 26.5], [-2.82, 0.29, 24.8], [-1.92, 1.0, 47.08], [-3.21, -10.86, 46.26], [-10.39, -6.23, 45.35], [-4.56, -9.87, 43.14], [-0.48, -0.22, 42.29], [-9.79, -4.17, 41.4], [-1.87, 0.87, 39.37], [-3.17, -10.96, 38.51], [-10.33, -6.32, 37.62], [-4.55, -9.88, 35.59], [-0.48, -0.22, 34.73], [-9.79, -4.17, 33.84], [-1.87, 0.87, 31.81], [-3.17, -10.92, 30.94], [-10.3, -6.25, 30.05], [-0.64, 0.47, 27.71], [-8.51, 4.85, 26.59], [-8.91, -5.33, 25.73], [-4.07, -7.6, 47.08], [-2.14, -6.57, 46.26], [-9.31, -1.93, 45.35], [-3.48, -5.57, 43.14], [-2.63, -8.81, 42.29], [-8.72, 0.13, 41.4], [-4.02, -7.73, 39.37], [-2.09, -6.66, 38.51], [-9.26, -2.02, 37.62], [-3.48, -5.58, 35.59], [-2.63, -8.81, 34.73], [-8.72, 0.13, 33.84], [-4.02, -7.73, 31.81], [-2.12, -6.67, 30.94], [-9.22, -2.1, 30.04], [-4.89, -7.16, 26.42], [-2.96, -11.05, 26.07], [-9.93, -0.49, 24.76], [-7.73, -2.22, 47.08], [-5.8, -1.2, 46.26], [-4.58, -3.0, 45.35], [-7.15, -0.2, 43.14], [-6.29, -3.44, 42.29], [-3.98, -0.94, 41.4], [-7.68, -2.35, 39.37], [-5.76, -1.29, 38.51], [-4.52, -3.09, 37.62], [-7.14, -0.21, 35.59], [-6.29, -3.44, 34.73], [-3.98, -0.94, 33.84], [-7.68, -2.35, 31.81], [-5.76, -1.35, 30.9], [-4.59, -3.21, 30.08], [-7.58, -0.21, 27.7], [-7.82, -2.34, 26.76], [-3.58, -2.86, 25.38]], "relaxed_positions_A": [[-8.51, 3.84, 6.68], [-6.43, -0.22, 7.36], [-2.0, -3.36, 7.48], [-2.38, -5.6, 7.05], [-3.46, -2.34, 8.94], [-5.82, -3.22, 8.99], [-3.31, -0.02, 9.07], [-7.78, 0.72, 9.25], [-2.71, -5.75, 11.0], [-2.48, -3.23, 11.14], [-6.65, -0.0, 11.15], [-8.49, 4.12, 11.22], [-7.65, 0.9, 13.04], [-3.34, 0.0, 13.17], [-5.81, -3.22, 13.17], [-3.6, -2.51, 13.29], [-8.66, 3.93, 15.07], [-6.67, 0.0, 15.2], [-2.47, -3.22, 15.2], [-2.59, -5.54, 15.32], [-3.45, -2.32, 17.11], [-5.81, -3.22, 17.23], [-3.34, 0.0, 17.23], [-7.8, 0.71, 17.35], [-2.78, -5.72, 19.1], [-2.52, -3.22, 19.28], [-6.65, 0.0, 19.28], [-8.53, 4.1, 19.38], [-7.53, 0.88, 21.25], [-3.26, -0.09, 21.19], [-5.87, -3.2, 21.39], [-3.61, -2.6, 21.5], [-8.67, 3.88, 23.23], [-5.07, -6.66, 23.35], [-2.45, -3.51, 23.29], [-2.64, -5.83, 23.22], [-5.06, -9.05, 6.68], [-8.16, 6.23, 7.36], [-6.95, -9.81, 7.48], [-4.1, 0.84, 7.05], [-8.4, -8.79, 8.94], [-7.55, 3.23, 8.99], [-8.26, -6.46, 9.07], [-1.1, 0.72, 9.25], [-4.43, 0.7, 11.0], [-4.21, 3.22, 11.14], [-11.6, -6.45, 11.15], [-5.04, -8.78, 11.22], [-4.2, -11.99, 13.04], [-8.28, -6.45, 13.17], [-7.54, 3.22, 13.17], [-5.32, 3.93, 13.29], [-5.21, -8.96, 15.07], [-8.4, 6.45, 15.2], [-4.2, 3.22, 15.2], [-4.31, 0.9, 15.32], [-8.4, -8.77, 17.11], [-7.54, 3.22, 17.23], [-8.28, -6.45, 17.23], [-1.12, 0.71, 17.35], [-4.45, 0.73, 19.13], [-7.5, -9.62, 19.34], [-8.4, 6.42, 19.26], [-5.12, -8.76, 19.34], [-4.13, -12.05, 21.21], [-8.33, -6.41, 21.39], [-7.53, 3.21, 21.28], [-5.35, 3.99, 21.58], [-5.02, -9.21, 23.29], [-6.82, 0.2, 23.69], [-4.04, 3.02, 23.27], [-4.34, 0.75, 23.27], [-6.78, -2.61, 6.68], [-4.71, -6.67, 7.36], [-8.68, -3.36, 7.48], [-9.05, -5.6, 7.05], [-10.13, -2.34, 8.94], [-4.1, -9.66, 8.99], [-9.98, -0.02, 9.07], [-6.05, -5.73, 9.25], [-9.38, -5.75, 11.0], [-9.15, -3.23, 11.14], [-4.92, -6.45, 11.15], [-6.77, -2.33, 11.22], [-5.92, -5.54, 13.04], [-10.01, 0.0, 13.17], [-4.08, -9.67, 13.17], [-10.27, -2.51, 13.29], [-6.93, -2.51, 15.07], [-4.95, -6.45, 15.2], [-9.15, -3.22, 15.2], [-9.26, -5.54, 15.32], [-10.12, -2.32, 17.11], [-4.08, -9.67, 17.23], [-10.01, 0.0, 17.23], [-6.07, -5.74, 17.35], [-9.4, -5.78, 19.16], [-9.06, -3.28, 19.17], [-5.0, -6.44, 19.29], [-6.74, -2.32, 19.41], [-5.96, -5.54, 21.22], [-9.88, -0.02, 21.09], [-4.15, -9.71, 21.23], [-10.32, -2.49, 21.21], [-6.94, -2.51, 23.39], [-0.41, 0.26, 23.75], [-9.05, -3.27, 22.89], [-9.51, -5.4, 23.51], [-8.79, -6.51, 47.07], [-6.86, -5.48, 46.25], [-5.64, -7.29, 45.34], [-8.21, -4.48, 43.13], [-7.36, -7.73, 42.28], [-5.05, -5.23, 41.39], [-8.74, -6.64, 39.36], [-6.82, -5.58, 38.5], [-5.58, -7.38, 37.61], [-8.21, -4.49, 35.58], [-7.36, -7.73, 34.72], [-5.05, -5.23, 33.83], [-8.74, -6.64, 31.8], [-6.81, -5.55, 30.97], [-5.54, -7.32, 30.06], [-7.48, -3.88, 28.49], [-7.16, -9.33, 25.71], [-6.03, -5.25, 25.27], [-2.98, -3.29, 47.07], [-1.05, -2.26, 46.25], [-8.23, 2.38, 45.34], [-2.4, -1.26, 43.13], [-1.55, -4.5, 42.28], [-7.64, 4.44, 41.39], [-2.93, -3.42, 39.36], [-1.01, -2.35, 38.5], [-8.17, 2.29, 37.61], [-2.4, -1.27, 35.58], [-1.55, -4.5, 34.72], [-7.64, 4.44, 33.83], [-2.93, -3.42, 31.8], [-1.05, -2.34, 30.84], [-8.14, 2.3, 30.04], [-2.08, -2.94, 27.08], [-2.68, -6.53, 26.82], [-7.59, 2.59, 24.68], [-6.65, 2.08, 47.07], [-4.72, 3.11, 46.25], [-3.49, 1.3, 45.34], [-6.06, 4.11, 43.13], [-5.21, 0.87, 42.28], [-6.12, -9.53, 41.39], [-6.6, 1.95, 39.36], [-4.67, 3.02, 38.5], [-3.44, 1.22, 37.61], [-6.06, 4.1, 35.58], [-5.21, 0.87, 34.72], [-6.12, -9.53, 33.83], [-6.6, 1.95, 31.8], [-4.69, 3.07, 30.93], [-3.4, 1.31, 30.05], [-5.45, 2.49, 27.09], [-5.48, 0.12, 26.63], [-2.81, 0.26, 24.84], [-1.91, 1.01, 47.07], [-3.2, -10.85, 46.25], [-10.38, -6.22, 45.34], [-4.55, -9.86, 43.13], [-0.47, -0.21, 42.28], [-9.78, -4.16, 41.39], [-1.86, 0.88, 39.36], [-3.16, -10.95, 38.5], [-10.32, -6.31, 37.61], [-4.54, -9.86, 35.58], [-0.47, -0.21, 34.72], [-9.78, -4.16, 33.83], [-1.86, 0.88, 31.8], [-3.15, -10.91, 30.92], [-10.27, -6.24, 30.03], [-0.7, 0.49, 27.7], [-8.6, 4.8, 26.7], [-8.79, -5.34, 25.67], [-4.06, -7.59, 47.07], [-2.13, -6.56, 46.25], [-9.3, -1.92, 45.34], [-3.47, -5.56, 43.13], [-2.62, -8.8, 42.28], [-8.71, 0.14, 41.39], [-4.01, -7.72, 39.36], [-2.08, -6.65, 38.5], [-9.25, -2.01, 37.61], [-3.47, -5.57, 35.58], [-2.62, -8.8, 34.72], [-8.71, 0.14, 33.83], [-4.01, -7.72, 31.8], [-2.1, -6.62, 30.95], [-9.23, -2.02, 30.03], [-4.86, -7.13, 26.35], [-2.97, -11.13, 26.01], [-9.85, -0.51, 24.76], [-7.72, -2.21, 47.07], [-5.79, -1.18, 46.25], [-4.57, -2.99, 45.34], [-7.14, -0.19, 43.13], [-6.28, -3.43, 42.28], [-3.97, -0.93, 41.39], [-7.67, -2.34, 39.36], [-5.75, -1.28, 38.5], [-4.51, -3.08, 37.61], [-7.13, -0.2, 35.58], [-6.28, -3.43, 34.72], [-3.97, -0.93, 33.83], [-7.67, -2.34, 31.8], [-5.75, -1.32, 30.9], [-4.56, -3.19, 30.07], [-7.56, -0.24, 27.77], [-7.76, -2.39, 26.77], [-3.62, -2.79, 25.3]], "largest_force_eV_per_A": 0.073}, "notes_on_the_results": {"warnings": ["The joined cell has next to no gap in r²SCAN, so the offsets depend on how the states there are filled.", "The joined cell has rearranged, moving an atom of Se in Se by 3.4 Å, and another search could end elsewhere.", "The crystals have begun to react or mix, and the values include that. These atoms have lost at least half of their shortest bonds to their own crystal, and are bonded to the other: 2 Se of Se (from Se to Ge) and 3 Se of Se (from Se to P)."]}, "run_times": ["structure search with the learned potential PET-MAD and D3 (216 atoms): 528 s on 16 vCPUs (AMD EPYC).", "r²SCAN+rVV10 potentials and edges of a bulk crystal in our DFT code, 2 runs (3 to 8 atoms): 5 to 14 s each on 16 vCPUs (AMD EPYC, Intel Xeon).", "HSE06 band edges of a bulk crystal in our DFT code, 2 runs (3 to 8 atoms): 10 to 12 s each on 16 vCPUs (AMD EPYC).", "r²SCAN+rVV10 relaxation of a slab in our DFT code, 3 runs (108 to 216 atoms): 70 to 1,272 s each on 16 vCPUs (AMD EPYC, Intel Xeon).", "r²SCAN+rVV10 single point of a slab in our DFT code, 3 runs (108 to 216 atoms): 51 to 474 s each on 16 vCPUs (Intel Xeon)."]}